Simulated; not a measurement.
{"series": "The ideal strength of Cr3Si-type crystals in shear on (0 1 1) along [1 0 0]", "what_changes": "the crystal", "about": "These values are gathered from the members' own records, and the series may have further members that aren't given here. A pair of members is compared in the methods that have both. The methods disagree on it if two put it in opposite orders, each by more than any stated margin, and it's otherwise too close to tell if one is within that margin. Signs are counted likewise. A percentage is null where the mean size is within the margin. Agreement between methods doesn't show that they're right.", "quantities": [{"quantity": "the peak stress, in GPa", "methods_and_checks": ["The ideal strength is the first peak of the true stress against the engineering strain, along a path that keeps the cell's periodicity and the symmetry that the load leaves. It is an upper bound for a crystal with no defects, and real ones usually fail far below it. Each functional followed its own path in VASP 6.6.1 (a patched build). On the cases calculated so far, the main method missed its check against published measurements, most of them taken from abstracts or at second hand: a crystal's lowest limit in shear differed from the stress at an indenter's first pop-in by 38% (1.9 GPa) at the median of 22 crystals, and was the higher in 12, and the order was right in 83% of the pairs whose measurements differ by over 30%."], "members": [{"member": "Cr3Si-type Mo3Al", "r2SCAN": 24.6, "PBEsol": 24.4, "RPBE": 21.9}, {"member": "Cr3Si-type Mo3Si", "note": "In r²SCAN the path becomes unstable at about 27.0% strain and 23.8 GPa, which is 98% of its highest stress, by a soft phonon at Γ. Beyond that the crystal would leave this path. It may fail there, or turn into a less symmetric form that carries more, which wasn't followed.", "r2SCAN": 24.2, "PBEsol": 23.5, "RPBE": 21.1}], "agreement": {"margin": 0.2, "all methods": {"on_each_member's_sign": {"agree": 2, "disagree": 0}, "on_each_pair's_order": {"agree": 1, "disagree": 0}}, "PBEsol against r2SCAN": {"on_each_member's_sign": {"agree": 2, "disagree": 0}, "on_each_pair's_order": {"agree": 1, "disagree": 0}, "mean_difference": -0.45, "mean_absolute_difference_as_percent_of_the_mean_size": 1.8, "mean_absolute_difference_in_changes_between_members_as_percent_of_their_mean_size": 125.0}, "RPBE against r2SCAN": {"on_each_member's_sign": {"agree": 2, "disagree": 0}, "on_each_pair's_order": {"agree": 1, "disagree": 0}, "mean_difference": -2.9, "mean_absolute_difference_as_percent_of_the_mean_size": 11.9, "mean_absolute_difference_in_changes_between_members_as_percent_of_their_mean_size": 100.0}}}, {"quantity": "the strain at the peak, in per cent", "methods_and_checks": ["The ideal strength is the first peak of the true stress against the engineering strain, along a path that keeps the cell's periodicity and the symmetry that the load leaves. It is an upper bound for a crystal with no defects, and real ones usually fail far below it. Each functional followed its own path in VASP 6.6.1 (a patched build). On the cases calculated so far, the main method missed its check against published measurements, most of them taken from abstracts or at second hand: a crystal's lowest limit in shear differed from the stress at an indenter's first pop-in by 38% (1.9 GPa) at the median of 22 crystals, and was the higher in 12, and the order was right in 83% of the pairs whose measurements differ by over 30%."], "members": [{"member": "Cr3Si-type Mo3Al", "r2SCAN": 31.5, "PBEsol": 31.5, "RPBE": 31.5}, {"member": "Cr3Si-type Mo3Si", "note": "In r²SCAN the path becomes unstable at about 27.0% strain and 23.8 GPa, which is 98% of its highest stress, by a soft phonon at Γ. Beyond that the crystal would leave this path. It may fail there, or turn into a less symmetric form that carries more, which wasn't followed.", "r2SCAN": 29.7, "PBEsol": 28.0, "RPBE": 28.0}], "agreement": {"margin": 2.0, "all methods": {"on_each_member's_sign": {"agree": 2, "disagree": 0}, "on_each_pair's_order": {"agree": 0, "disagree": 0, "too_close_to_tell": 1}}, "PBEsol against r2SCAN": {"on_each_member's_sign": {"agree": 2, "disagree": 0}, "on_each_pair's_order": {"agree": 0, "disagree": 0, "too_close_to_tell": 1}, "mean_difference": -0.85, "mean_absolute_difference_as_percent_of_the_mean_size": 2.8, "mean_absolute_difference_in_changes_between_members_as_percent_of_their_mean_size": null}, "RPBE against r2SCAN": {"on_each_member's_sign": {"agree": 2, "disagree": 0}, "on_each_pair's_order": {"agree": 0, "disagree": 0, "too_close_to_tell": 1}, "mean_difference": -0.85, "mean_absolute_difference_as_percent_of_the_mean_size": 2.8, "mean_absolute_difference_in_changes_between_members_as_percent_of_their_mean_size": null}}}]}